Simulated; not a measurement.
{"formula": "Cu6GaSi", "space_group": "Pmm2", "property": "Bader charges", "method": {"name": "r²SCAN, with Bader's analysis of the density", "program": "our DFT code", "known_error": "In our tests on over 100 crystals, our DFT code's and VASP's mean charges of an element differed by 0.01 e in the median, and by about 0.3 e at most, in perchlorates, where our DFT code's match a calculation with all the electrons."}, "notes": ["A Bader charge is not an oxidation state: in a salt it's usually smaller, and in an alloy it also counts how the atoms share the space.", "Our own script averages the atoms' charges, and gives any maximum of the density on a bond between two like atoms of a non-metal or metalloid to those atoms.", "Electrons between the atoms, as in an electride, count as an atom's unless the density has a maximum there."], "values": {"mean_charges_e": {"Cu": -0.04, "Ga": 0.24, "Si": 0.03}, "mean_basin_volumes_Å3": {"Cu": 11.5, "Ga": 12.6, "Si": 13.4}}, "structure": {"cell": {"a": 4.126, "b": 5.158, "c": 4.464}, "sites": [["Cu", "1a", 0, 0, 0], ["Cu", "1d", 0.5, 0.5, 0.3214], ["Cu", "2g", 0, 0.2439, 0.487], ["Cu", "2h", 0.5, 0.2457, 0.8193], ["Ga", "1b", 0, 0.5, 0.9763], ["Si", "1c", 0.5, 0, 0.3255]], "relaxed_in": "r²SCAN", "starting_structure": "a guess, made by putting other elements into a known structure and scaling its cell"}, "ground_state": {"method": "r²SCAN", "program": "our DFT code", "energy_above_hull_meV_per_atom": 10, "magnetic_order": "none"}, "run_times": {"this_property": ["Our DFT code, r²SCAN single point with Bader charges (8 atoms, 896 k-points): 70 s on 4 vCPUs (Intel Xeon)."]}}